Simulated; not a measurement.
{"material": "Im-3m Ta(110) on Fm-3m LaP(100)", "family": "metals on semiconductors and insulators", "design": {"substrate": "LaP", "film": "Ta", "fit": 1}, "method": "One abrupt interface between two stoichiometric slabs in vacuum, at 0 K, with the film strained to the substrate. Indices are on the axes of each space group's standard setting. Each crystal was relaxed beforehand in r²SCAN+rVV10 in VASP. The learned potential PET-MAD ranked its faces and endings, and with D3 chose the arrangement, and but for magnetic metals and some other magnets set the film's thinning and inner displacements and each slab's far face, which DFT holds as they are. r²SCAN+rVV10 in our DFT code (PAW, 480 eV, dipole correction) relaxed up to 6 Å on each side of the interface, and the same atoms of each slab alone, for up to three pairs of endings. The values are those of the pair with the highest work of separation less the cost of its two cuts, which is the potential's less what the bare slabs gain in DFT. Band edges are those of the unstrained bulk crystals in HSE06, plus any spin–orbit shift from r²SCAN in VASP, lined up by the atoms' potentials in each slab's middle, and followed to the interface along any field there.", "check_against_measurements": {"summary": "The barriers were compared with published measurements on 249 pairs, whatever face was measured and with a pair's two barriers related by its measured gap, and were 0.45 eV off for electrons and 0.53 for holes (root mean square), with the largest misses on wide gaps. Their differences between two substrates under one metal beat predicting none, though for electrons only narrowly without the gaps of over 5 eV, but those between two metals on one substrate didn't: they were 0.44 eV off against 0.38, though 70% of those measured at 0.2 eV or more had the right sign. The works were compared with those of 62 pairs, mostly from liquid drops on ceramics or glass and then raised by 28% (the median by which the solid metals' calculated surface energies exceed their liquids' measured surface tensions), and were 0.76 J/m² too high on average, most of all on nitrides, SiC and diamond, and their differences were worse than predicting none (1.04 against 0.54 J/m²). The dipole is unchecked. Where two metals' barriers were calculated to differ by 0.65 eV or more, the measured difference was typically a third of that, so a ranking of metals is the calculation's, and may not hold in real contacts. The 25 electron barriers that were calculated at 0.6 eV or less, with 1.5 eV or more for holes, were 0.5 eV too low on average. About a fifth of the library was added after this comparison: most of its magnets, ordered alloys and semimetals, every crystal of over 24 atoms, and those with Pr, Nd or a noble gas. Eleven electron barriers with those metals, seven of them Cr's, were then 0.77 eV off, or 0.43 without Cr on BN, which was 2.2 eV too low. Three more were stopped unfinished.", "properties": {"electron barrier": {"bar": "missed, with an error in a change of substrate of 0.63 eV, against a bar of 0.40 and 1.31 for predicting no change", "least_change_taken_as_resolved": "0.65 eV"}, "hole barrier": {"bar": "missed, with an error in a change of substrate of 0.80 eV, against a bar of 0.40 and 1.71 for predicting no change", "least_change_taken_as_resolved": "0.8 eV"}}, "failed": {"a barrier's change between two metals on one substrate": "an error of 0.44 eV, against a bar of 0.40 and 0.38 for predicting no change", "work of separation": "an error in a change of 1.04 J/m², against a bar of 0.45 and 0.54 for predicting no change"}}, "known_limit": "Against measurements of liquid metals on crystals with a gap, this method's works of separation did worse than predicting no change. They are those of ideal, clean faces, and can be many times the measured ones, above all on diamond, SiC and nitrides. Our DFT code often warns that a k-mesh, which is shifted off Γ, lacks the crystal's symmetry. For 107 bulk crystals with that warning, the HSE06 gaps were within 0.1 eV of VASP's. Its effect on the slabs is untested.", "warnings": ["Nothing tests how far the two crystals would react in time, or whether this interface could be grown. Other faces, endings or oxygen contents can give very different values."], "caution": "Some of these results are doubtful; see the notes after them.", "substrate": {"formula": "LaP", "space_group": "Fm-3m", "lattice_lengths_A": [6.05, 6.05, 6.05], "face": "(100)", "cells_in_the_ending": 1, "outer_planes_before_relaxing": "LaP, LaP at 3.0 Å", "on_the_relaxed_bare_face": "each element's outermost atom lies at a depth of 0.0 Å for P and 0.0 Å for La", "hse06_gap_eV": 0.07, "r2scan_rvv10_gap_without_spin_orbit_coupling_eV": 0.05, "spin_orbit_coupling_included": true, "bare_ionisation_energy_eV": 3.97, "bare_electron_affinity_eV": 3.9}, "film": {"formula": "Ta", "space_group": "Im-3m", "lattice_lengths_A": [3.294, 3.294, 3.294], "face": "(110)", "cells_in_the_ending": 1, "outer_planes_before_relaxing": "Ta, Ta at 2.3 Å", "note": "The lattice lengths are the unstrained crystal's, and the bare levels the strained film's.", "bare_work_function_eV": 4.98}, "fit": "12 cells of Ta(110) on 5 of LaP(100), with [001] along [01-3], in 91.5 Å² and 140 atoms; the film is strained by +2.7% and −3.2% in the plane and +0.9% along its normal", "values": {"electron_barrier_eV": -0.52, "hole_barrier_eV": 0.6, "work_of_separation_J_per_m2": 2.49, "shortest_distance_across_A": 2.49, "interface_dipole_eV": 1.6}, "standard_errors": {"electron_barrier_eV": 0.52, "hole_barrier_eV": 0.52, "interface_dipole_eV": 0.52}, "definitions": {"electron_barrier_eV": "The substrate's conduction edge less the Fermi level.", "hole_barrier_eV": "The Fermi level less the substrate's valence edge.", "work_of_separation_J_per_m2": "The energy to part the interface into two relaxed slabs, with the film still strained.", "shortest_distance_across_A": "The shortest distance between an atom of the substrate and one of the film.", "interface_dipole_eV": "How far joining raises the film's levels against the substrate's, from where a common vacuum level puts them.", "standard_errors": "Rough allowances for tied endings, a field in a slab, charge in r²SCAN's bands or a semimetal's gap on the k-mesh. They aren't statistical, and leave out the method's own error."}, "search": ["the learned potential PET-MAD, with D3's dispersion, relaxed 32 placings, and has a work of separation of 2.58 J/m² for this one", "LaP ends, before relaxing and in one cell of its face, in LaP, LaP at 3.0 Å"], "other_endings": [], "bonding": "shortest distance across 2.49 Å (Ta–P, the film's atom first); contacts within 1.17 times their covalent radii and 0.7 Å of both atoms' shortest: Ta–P 17.5 per nm² at 2.49–2.92 Å, Ta–La 5.5 per nm² at 2.86–3.26 Å", "structure": {"cell_A": [[4.278, 8.556, 0.0], [-8.556, 4.278, 0.0], [0.0, 0.0, 46.08]], "symbols": "La P La P La P La P La P La P La P La P La P La P La P La P La P La P La P La P La P La P La P La P La P La P La P La P La P La P La P La P La P La P La P La P La P La P La P La P La P La P La P La P Ta Ta Ta Ta Ta Ta Ta Ta Ta Ta Ta Ta Ta Ta Ta Ta Ta Ta Ta Ta Ta Ta Ta Ta Ta Ta Ta Ta Ta Ta Ta Ta Ta Ta Ta Ta Ta Ta Ta Ta Ta Ta Ta Ta Ta Ta Ta Ta Ta Ta Ta Ta Ta Ta Ta Ta Ta Ta Ta Ta", "substrate_atoms": 80, "positions_from_the_learned_potential_A": [[-2.14, 6.43, 6.64], [-4.28, 4.29, 6.59], [-4.28, 4.29, 9.58], [-2.14, 6.42, 9.55], [-2.14, 6.42, 12.56], [-4.28, 4.28, 12.56], [-4.28, 4.28, 15.59], [-2.14, 6.42, 15.59], [-2.14, 6.42, 18.61], [-4.28, 4.28, 18.61], [-4.28, 4.28, 21.64], [-2.14, 6.42, 21.64], [-2.14, 6.41, 24.51], [-4.27, 4.28, 24.56], [-3.99, 4.31, 27.39], [-2.13, 6.4, 28.38], [-2.14, 10.71, 6.64], [-4.28, 8.56, 6.59], [-4.28, 8.56, 9.58], [-2.14, 10.7, 9.55], [-2.14, 10.69, 12.56], [-4.28, 8.56, 12.56], [-4.28, 8.56, 15.59], [-2.14, 10.69, 15.59], [-2.14, 10.69, 18.61], [-4.28, 8.56, 18.61], [-4.28, 8.56, 21.64], [-2.14, 10.69, 21.64], [-2.13, 10.74, 24.57], [-4.27, 8.57, 24.62], [-4.26, 8.74, 27.49], [-1.85, 11.03, 28.09], [-6.41, 6.43, 6.64], [-0.0, 0.01, 6.59], [0.0, 0.01, 9.58], [-6.42, 6.42, 9.55], [-6.42, 6.42, 12.56], [0.0, 0.0, 12.56], [0.0, 0.0, 15.59], [-6.42, 6.42, 15.59], [-6.42, 6.42, 18.61], [0.0, 0.0, 18.61], [0.0, 0.0, 21.64], [-6.42, 6.42, 21.64], [-6.39, 6.41, 24.6], [-4.28, 12.83, 24.72], [-4.27, 12.81, 27.7], [-6.07, 6.39, 28.07], [2.14, 6.43, 6.64], [-0.0, 4.29, 6.59], [0.0, 4.29, 9.58], [2.13, 6.42, 9.55], [2.14, 6.42, 12.56], [0.0, 4.28, 12.56], [0.0, 4.28, 15.59], [2.14, 6.42, 15.59], [2.14, 6.42, 18.61], [0.0, 4.28, 18.61], [0.0, 4.28, 21.64], [2.14, 6.42, 21.64], [2.12, 6.41, 24.6], [-0.02, 4.25, 24.62], [0.01, 4.06, 27.49], [1.81, 6.42, 28.07], [-2.14, 2.15, 6.64], [-0.0, 8.56, 6.59], [0.0, 8.56, 9.58], [-2.14, 2.14, 9.55], [-2.14, 2.14, 12.56], [0.0, 8.56, 12.56], [0.0, 8.56, 15.59], [-2.14, 2.14, 15.59], [-2.14, 2.14, 18.61], [0.0, 8.56, 18.61], [0.0, 8.56, 21.64], [-2.14, 2.14, 21.64], [-2.14, 2.08, 24.57], [-0.02, 8.55, 24.56], [-0.26, 8.49, 27.39], [-2.41, 1.78, 28.09], [1.44, 8.18, 39.49], [0.73, 6.76, 37.26], [1.44, 8.19, 34.89], [0.72, 6.77, 32.48], [1.52, 8.26, 30.05], [-5.69, 9.96, 39.49], [-6.4, 8.54, 37.26], [-5.69, 9.97, 34.89], [-6.41, 8.55, 32.54], [-5.65, 9.95, 30.22], [-2.84, 10.32, 39.49], [-3.55, 8.9, 37.26], [-2.84, 10.33, 34.89], [-3.56, 8.86, 32.53], [-2.88, 10.29, 30.22], [-1.41, 7.83, 39.49], [-2.13, 6.4, 37.26], [-1.41, 7.83, 34.89], [-2.13, 6.41, 32.53], [-1.45, 7.89, 30.32], [0.01, 5.33, 39.49], [-0.7, 3.91, 37.26], [0.01, 5.33, 34.89], [-0.7, 3.95, 32.53], [0.04, 5.5, 30.12], [-7.12, 7.11, 39.49], [-7.83, 5.69, 37.26], [-7.12, 7.12, 34.89], [-7.81, 5.73, 32.6], [1.39, 2.86, 30.23], [-4.26, 7.47, 39.49], [-4.98, 6.05, 37.26], [-4.27, 7.47, 34.89], [-4.97, 6.04, 32.48], [-4.3, 7.31, 30.12], [-2.84, 4.97, 39.49], [-3.55, 3.55, 37.26], [-2.84, 4.98, 34.89], [-3.57, 3.51, 32.54], [-2.82, 4.92, 30.32], [-1.41, 2.48, 39.49], [2.15, 9.61, 37.26], [-1.41, 2.48, 34.89], [2.16, 9.61, 32.52], [-1.39, 2.52, 30.23], [-4.26, 12.82, 39.49], [-4.98, 11.39, 37.26], [-4.27, 12.82, 34.89], [-5.0, 11.35, 32.6], [-4.27, 12.82, 30.56], [-5.69, 4.62, 39.49], [-2.13, 11.75, 37.26], [-5.69, 4.62, 34.89], [-2.14, 11.76, 32.51], [-5.78, 4.55, 30.05], [0.01, 10.68, 39.49], [-0.7, 9.25, 37.26], [0.01, 10.68, 34.89], [-0.69, 9.3, 32.55], [0.01, 10.68, 30.09]], "relaxed_positions_A": [[-2.14, 6.43, 6.64], [-4.28, 4.29, 6.59], [-4.28, 4.29, 9.58], [-2.14, 6.42, 9.55], [-2.14, 6.42, 12.56], [-4.28, 4.28, 12.56], [-4.28, 4.28, 15.59], [-2.14, 6.42, 15.59], [-2.14, 6.42, 18.61], [-4.28, 4.28, 18.61], [-4.28, 4.28, 21.64], [-2.14, 6.42, 21.64], [-2.14, 6.42, 24.51], [-4.27, 4.27, 24.59], [-3.99, 4.34, 27.42], [-2.13, 6.41, 28.48], [-2.14, 10.71, 6.64], [-4.28, 8.56, 6.59], [-4.28, 8.56, 9.58], [-2.14, 10.7, 9.55], [-2.14, 10.69, 12.56], [-4.28, 8.56, 12.56], [-4.28, 8.56, 15.59], [-2.14, 10.69, 15.59], [-2.14, 10.69, 18.61], [-4.28, 8.56, 18.61], [-4.28, 8.56, 21.64], [-2.14, 10.69, 21.64], [-2.14, 10.73, 24.56], [-4.25, 8.56, 24.66], [-4.27, 8.8, 27.56], [-1.82, 11.08, 28.23], [-6.41, 6.43, 6.64], [-0.0, 0.01, 6.59], [0.0, 0.01, 9.58], [-6.42, 6.42, 9.55], [-6.42, 6.42, 12.56], [0.0, 0.0, 12.56], [0.0, 0.0, 15.59], [-6.42, 6.42, 15.59], [-6.42, 6.42, 18.61], [0.0, 0.0, 18.61], [0.0, 0.0, 21.64], [-6.42, 6.42, 21.64], [-6.4, 6.42, 24.63], [-4.28, 12.83, 24.78], [-4.27, 12.83, 27.76], [-6.06, 6.38, 28.14], [2.14, 6.43, 6.64], [-0.0, 4.29, 6.59], [0.0, 4.29, 9.58], [2.13, 6.42, 9.55], [2.14, 6.42, 12.56], [0.0, 4.28, 12.56], [0.0, 4.28, 15.59], [2.14, 6.42, 15.59], [2.14, 6.42, 18.61], [0.0, 4.28, 18.61], [0.0, 4.28, 21.64], [2.14, 6.42, 21.64], [2.12, 6.41, 24.63], [-0.02, 4.27, 24.66], [0.01, 4.03, 27.56], [1.8, 6.44, 28.14], [-2.14, 2.15, 6.64], [-0.0, 8.56, 6.59], [0.0, 8.56, 9.58], [-2.14, 2.14, 9.55], [-2.14, 2.14, 12.56], [0.0, 8.56, 12.56], [0.0, 8.56, 15.59], [-2.14, 2.14, 15.59], [-2.14, 2.14, 18.61], [0.0, 8.56, 18.61], [0.0, 8.56, 21.64], [-2.14, 2.14, 21.64], [-2.13, 2.1, 24.56], [-0.01, 8.56, 24.59], [-0.27, 8.48, 27.42], [-2.45, 1.74, 28.23], [1.43, 8.19, 39.58], [0.72, 6.76, 37.35], [1.43, 8.19, 34.97], [0.72, 6.77, 32.57], [1.48, 8.25, 30.16], [-5.7, 9.97, 39.58], [-6.41, 8.55, 37.35], [-5.7, 9.97, 34.97], [-6.41, 8.55, 32.63], [-5.68, 9.95, 30.32], [-2.84, 10.33, 39.58], [-3.56, 8.9, 37.35], [-2.85, 10.33, 34.97], [-3.55, 8.85, 32.63], [-2.87, 10.28, 30.34], [-1.42, 7.83, 39.58], [-2.13, 6.41, 37.35], [-1.42, 7.84, 34.97], [-2.13, 6.41, 32.65], [-1.44, 7.9, 30.43], [0.01, 5.34, 39.58], [-0.71, 3.91, 37.35], [0.01, 5.34, 34.97], [-0.71, 3.97, 32.63], [0.04, 5.51, 30.21], [-7.12, 7.12, 39.58], [-7.83, 5.69, 37.35], [-7.12, 7.12, 34.97], [-7.84, 5.73, 32.68], [1.41, 2.87, 30.32], [-4.27, 7.47, 39.58], [-4.98, 6.05, 37.35], [-4.27, 7.48, 34.97], [-4.99, 6.05, 32.57], [-4.31, 7.31, 30.21], [-2.84, 4.98, 39.58], [-3.56, 3.56, 37.35], [-2.85, 4.98, 34.97], [-3.58, 3.53, 32.64], [-2.82, 4.92, 30.43], [-1.42, 2.48, 39.58], [2.15, 9.62, 37.35], [-1.42, 2.49, 34.97], [2.14, 9.62, 32.62], [-1.39, 2.54, 30.34], [-4.27, 12.82, 39.58], [-4.98, 11.4, 37.35], [-4.27, 12.83, 34.97], [-4.98, 11.37, 32.68], [-4.27, 12.83, 30.62], [-5.7, 4.62, 39.58], [-2.13, 11.76, 37.35], [-5.7, 4.63, 34.97], [-2.13, 11.75, 32.62], [-5.75, 4.57, 30.16], [0.01, 10.68, 39.58], [-0.71, 9.26, 37.35], [0.01, 10.69, 34.97], [-0.69, 9.29, 32.64], [0.01, 10.69, 30.2]], "largest_force_eV_per_A": 0.041}, "notes_on_the_results": {"warnings": ["r²SCAN all but closes LaP's gap, so its edges are less sure.", "The Fermi level has reached r²SCAN's own conduction band, whose carriers hold it back, so the barriers are less sure. The edges are read just behind the relaxed atoms.", "A negative barrier's size isn't reliable, since the edges were corrected after the charge had settled, and the k-mesh misses the band's extremum. It means that there is little or no barrier, and that the other is about the gap."]}, "run_times": ["structure search with the learned potential PET-MAD and D3 (140 atoms): 131 s on 16 vCPUs (AMD EPYC).", "r²SCAN+rVV10 potentials and edges of a bulk crystal in our DFT code (2 atoms): 5 s on 16 vCPUs (AMD EPYC).", "HSE06 band edges of a bulk crystal in our DFT code (2 atoms): 6 s on 16 vCPUs (AMD EPYC).", "r²SCAN+rVV10 relaxation of a slab in our DFT code, 3 runs (60 to 140 atoms): 55 to 302 s each on 16 vCPUs (AMD EPYC, Intel Xeon).", "r²SCAN+rVV10 single point of a slab in our DFT code (140 atoms): 344 s on 60 vCPUs (Intel Xeon).", "r²SCAN+rVV10 single point of a slab in our DFT code, 2 runs (60 to 80 atoms): 58 to 69 s each on 16 vCPUs (AMD EPYC)."]}